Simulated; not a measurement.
{"formula": "Lu2SnAt2", "space_group": "R-3m", "property": "Bader charges", "method": {"name": "r²SCAN+rVV10, with Bader's analysis of the density", "program": "our DFT code", "known_error": "In our tests on over 100 crystals, our DFT code's and VASP's mean charges of an element differed by 0.01 e in the median, and by about 0.3 e at most, in perchlorates, where our DFT code's match a calculation with all the electrons."}, "notes": ["A Bader charge is not an oxidation state: in a salt it's usually smaller, and in an alloy it also counts how the atoms share the space.", "Our own script averages the atoms' charges, and gives any maximum of the density on a bond between two like atoms of a non-metal or metalloid to those atoms.", "The values leave out spin–orbit coupling.", "The remaining notes are on the crystal's structure and ground state.", "Nearly all the compounds of At from which the hull is built are copies of like elements' compounds, so a missing competing phase is likelier than usual.", "Spin–orbit coupling, left out unless a result names it, is strong in At. In our r²SCAN tests it raised four astatides' formation energies by 0.2 eV per At atom, lowered KAtF₄'s by as much, and narrowed the astatides' gaps by up to 0.9 eV.", "With spin–orbit coupling a gap in r²SCAN+rVV10 is usually too narrow, so it needn't be nearer the real one than the gap without."], "caution": "The crystal's structure or ground state is in some doubt; see the notes after the results.", "structure": {"cell": {"a": 4.329, "c": 32.14}, "sites": [["Lu", "6c", 0, 0, 0.3832], ["Sn", "3a", 0, 0, 0], ["At", "6c", 0, 0, 0.2208]], "relaxed_in": "r²SCAN+rVV10", "starting_structure": "a guess, made by putting other elements into a structure that a learned potential had relaxed, and scaling its cell"}, "values": {"mean_charges_e": {"Lu": 1.67, "Sn": -2.0, "At": -0.67}, "mean_basin_volumes_Å3": {"Lu": 16.9, "Sn": 40.2, "At": 49.9}}, "ground_state": {"method": "r²SCAN+rVV10", "program": "our DFT code", "energy_above_hull_meV_per_atom": 16, "magnetic_order": "none"}, "notes_on_the_results": {"notes": ["The remaining notes are on the crystal's structure and ground state.", "In r²SCAN+rVV10, a gap as narrow as this crystal's is often half the real one, or less.", "Spin–orbit coupling takes the ground state's density of states at the Fermi level from 0.00 to 0.08 per eV per atom."]}, "run_times": {"this_property": ["Our DFT code, r²SCAN+rVV10 single point with Bader charges (5 atoms, 338 k-points): 37 s on 4 vCPUs (Intel Xeon)."]}}